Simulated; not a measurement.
{"material": "R-3m SrCN₂(01-12) on P4₃2₁2 Cu₂S(100)", "family": "junctions of semiconductors and insulators", "design": {"substrate": "Cu2S", "film": "SrCN2", "fit": 1}, "method": "One abrupt interface between two stoichiometric slabs in vacuum, at 0 K, with the film strained to the substrate. Indices are on the axes of each space group's standard setting. Each crystal was relaxed beforehand in r²SCAN+rVV10 in VASP. The learned potential PET-MAD ranked its faces and endings, and with D3 chose the arrangement, and but for magnetic metals and some other magnets set the film's thinning and inner displacements and each slab's far face, which DFT holds as they are. r²SCAN+rVV10 in our DFT code (PAW, 480 eV, dipole correction) relaxed up to 6 Å on each side of the interface, and the same atoms of each slab alone, for up to three pairs of endings. The values are those of the pair with the highest work of separation less the cost of its two cuts, which is the potential's less what the bare slabs gain in DFT. Band edges are those of the unstrained bulk crystals in HSE06, plus any spin–orbit shift from r²SCAN in VASP, lined up by the atoms' potentials in each slab's middle, and followed to the interface along any field there.", "check_against_measurements": {"summary": "The valence offsets were compared with published measurements on 103 pairs, whatever face was measured, and the conduction offsets on 40, many of them derived from measured gaps. They were 0.91 and 0.93 eV off (root mean square). Half of the valence offsets were within 0.38 eV, but 19 missed by over 1 eV, and the worst by 3.9 eV. Sorted afterwards, those with a face that is said to be made neutral by a partly filled plane, or with a warning of a field, did no better than predicting no change, and those with a gap of over 6 eV were about 1.2 eV off. The work and the dipole are unchecked. About a fifth of the library was added after this comparison: most of its magnets, ordered alloys and semimetals, every crystal of over 24 atoms, and those with Pr, Nd or a noble gas.", "properties": {"valence offset": {"bar": "missed, with a mean error in a change of 0.92 eV, against a bar of 0.35 and 1.76 for predicting no change", "least_change_taken_as_resolved": "0.95 eV"}, "conduction offset": {"bar": "missed, with a mean error in a change of 0.70 eV, against a bar of 0.35 and 1.42 for predicting no change", "least_change_taken_as_resolved": "0.95 eV"}}}, "known_limit": "Our DFT code often warns that a k-mesh, which is shifted off Γ, lacks the crystal's symmetry. For 107 bulk crystals with that warning, the HSE06 gaps were within 0.1 eV of VASP's. Its effect on the slabs is untested.", "warnings": ["Nothing tests how far the two crystals would react in time, or whether this interface could be grown. Other faces, endings or oxygen contents can give very different values."], "caution": "Some of these results are doubtful; see the notes after them.", "substrate": {"formula": "Cu2S", "space_group": "P4_32_12", "lattice_lengths_A": [3.968, 3.968, 11.116], "face": "(100)", "cells_in_the_ending": 1, "outer_planes_before_relaxing": "Cu, CuS at 0.7 Å, Cu at 2.0 Å, Cu₂S₂ at 2.6 Å (the cut goes through a plane of Cu₂S₂, and leaves it partly filled, with CuS)", "on_the_relaxed_bare_face": "each element's outermost atom lies at a depth of 0.0 Å for S and 0.5 Å for Cu", "hse06_gap_eV": 1.32, "r2scan_rvv10_gap_without_spin_orbit_coupling_eV": 0.51, "spin_orbit_coupling_included": true, "bare_ionisation_energy_eV": 5.68, "bare_electron_affinity_eV": 4.36}, "film": {"formula": "SrCN2", "space_group": "R-3m", "lattice_lengths_A": [3.952, 3.952, 15.122], "face": "(01-12)", "cells_in_the_ending": 1, "outer_planes_before_relaxing": "N, SrC at 0.5 Å, N at 1.0 Å", "on_the_relaxed_bare_face": "each element's outermost atom lies at a depth of 0.0 Å for N, 0.3 Å for C and 0.4 Å for Sr", "note": "The lattice lengths are the unstrained crystal's, and the bare levels the strained film's.", "hse06_gap_eV": 4.41, "r2scan_rvv10_gap_without_spin_orbit_coupling_eV": 3.46, "spin_orbit_coupling_included": true, "bare_ionisation_energy_eV": 5.11, "bare_electron_affinity_eV": 0.7}, "fit": "2 cells of SrCN₂(01-12) on 1 of Cu₂S(100), with [2-1-10] along [010], in 44.1 Å² and 120 atoms; the film is strained by +0.5% and +0.4% in the plane and +0.7% along its normal", "values": {"valence_offset_eV": -0.42, "conduction_offset_eV": 2.67, "work_of_separation_J_per_m2": 0.62, "shortest_distance_across_A": 2.01, "interface_dipole_eV": -1.0, "alignment": "straddling (type I), with the lower conduction edge in Cu₂S and the higher valence edge in Cu₂S"}, "standard_errors": {}, "definitions": {"valence_offset_eV": "The film's valence edge less the substrate's.", "conduction_offset_eV": "The film's conduction edge less the substrate's.", "work_of_separation_J_per_m2": "The energy to part the interface into two relaxed slabs, with the film still strained.", "shortest_distance_across_A": "The shortest distance between an atom of the substrate and one of the film.", "interface_dipole_eV": "How far joining raises the film's levels against the substrate's, from where a common vacuum level puts them."}, "search": ["the learned potential PET-MAD, with D3's dispersion, relaxed 32 placings, and has a work of separation of 0.69 J/m² for this one", "Cu₂S ends, before relaxing and in one cell of its face, in Cu, CuS at 0.7 Å, Cu at 2.0 Å, Cu₂S₂ at 2.6 Å (the cut goes through a plane of Cu₂S₂, and leaves it partly filled, with CuS)", "SrCN₂ ends, before relaxing and in one cell of its face, in N, SrC at 0.5 Å, N at 1.0 Å"], "other_endings": [], "bonding": "shortest distance across 2.01 Å (N–Cu, the film's atom first); contacts within 1.17 times their covalent radii and 0.7 Å of both atoms' shortest: N–Cu 2.3 per nm² at 2.01 Å, Sr–S 2.3 per nm² at 3.18 Å, Sr–Cu 2.3 per nm² at 3.71 Å", "structure": {"cell_A": [[3.968, 0.0, 0.0], [0.0, 11.116, 0.0], [0.0, 0.0, 56.0]], "symbols": "Cu Cu S Cu S Cu Cu S Cu Cu S Cu Cu S Cu Cu S Cu Cu S Cu Cu S Cu Cu S Cu Cu S Cu Cu S Cu Cu S Cu Cu S Cu Cu S Cu Cu S Cu Cu S Cu Cu S Cu Cu S Cu Cu S Cu Cu S Cu Cu S Cu Cu S Cu Cu S Cu S Cu Cu N Sr C N N Sr C N N Sr C N N Sr C N N Sr C N N Sr C N N Sr C N N Sr C N N Sr C N N Sr C N N Sr C N N Sr C N", "substrate_atoms": 72, "positions_from_the_learned_potential_A": [[1.09, 4.65, 7.73], [2.47, 6.88, 8.06], [3.11, 5.2, 6.91], [3.04, 4.66, 9.19], [1.76, 8.56, 9.2], [0.51, 6.67, 9.73], [3.61, 1.92, 9.86], [1.67, 2.6, 9.1], [3.75, 9.27, 10.02], [1.05, 4.15, 10.55], [3.87, 0.06, 11.23], [1.54, 1.72, 11.4], [2.3, 7.59, 11.21], [3.49, 5.53, 11.43], [1.88, 10.22, 11.97], [0.03, 3.75, 12.83], [1.97, 8.34, 13.3], [0.65, 6.48, 13.3], [3.32, 0.92, 13.31], [1.99, 2.78, 13.32], [0.01, 9.26, 13.96], [1.99, 4.64, 14.64], [0.01, 0.0, 15.28], [1.33, 1.86, 15.29], [2.64, 7.42, 15.3], [3.96, 5.56, 15.3], [1.98, 10.19, 15.94], [3.96, 3.7, 16.62], [1.97, 8.34, 17.27], [0.65, 6.48, 17.27], [3.32, 0.92, 17.28], [1.99, 2.78, 17.29], [0.01, 9.26, 17.93], [1.99, 4.64, 18.61], [0.01, 0.0, 19.25], [1.33, 1.86, 19.25], [2.64, 7.42, 19.27], [3.96, 5.56, 19.27], [1.98, 10.19, 19.91], [3.96, 3.7, 20.59], [1.97, 8.34, 21.23], [0.65, 6.48, 21.24], [3.32, 0.92, 21.25], [1.99, 2.78, 21.25], [0.01, 9.26, 21.9], [1.99, 4.64, 22.58], [0.01, 0.0, 23.22], [1.33, 1.86, 23.22], [2.64, 7.42, 23.23], [3.96, 5.56, 23.24], [1.98, 10.19, 23.88], [3.96, 3.7, 24.56], [1.97, 8.34, 25.2], [0.65, 6.48, 25.21], [3.32, 0.92, 25.22], [1.99, 2.78, 25.22], [3.95, 8.88, 26.17], [1.73, 4.62, 26.58], [0.32, 0.42, 27.14], [1.81, 2.22, 27.46], [2.02, 8.12, 27.51], [3.73, 5.51, 27.12], [2.29, 10.58, 27.32], [0.22, 3.86, 28.61], [1.94, 7.63, 29.66], [3.95, 7.05, 28.73], [3.4, 1.2, 29.16], [2.19, 3.16, 29.51], [0.21, 9.57, 28.56], [0.16, 10.74, 30.68], [1.46, 1.48, 30.79], [2.17, 9.87, 30.04], [3.82, 6.69, 49.09], [1.84, 5.15, 48.71], [3.82, 7.86, 48.76], [3.82, 9.05, 48.39], [1.84, 5.22, 46.15], [3.82, 3.57, 45.73], [1.84, 6.35, 45.66], [1.84, 7.48, 45.18], [3.83, 3.86, 43.14], [1.84, 7.72, 42.55], [3.83, 4.94, 42.55], [3.82, 6.02, 41.97], [1.84, 8.0, 40.0], [3.82, 6.3, 39.41], [1.84, 3.52, 39.42], [1.84, 4.6, 38.83], [3.8, 6.52, 36.76], [1.81, 4.87, 36.2], [3.83, 7.66, 36.29], [3.86, 8.79, 35.83], [1.77, 4.93, 33.52], [3.89, 8.9, 33.2], [1.84, 6.14, 33.3], [1.92, 7.34, 33.12], [3.82, 1.13, 49.09], [1.84, 10.71, 48.71], [3.82, 2.31, 48.76], [3.82, 3.49, 48.39], [1.84, 10.78, 46.15], [3.82, 9.12, 45.73], [1.84, 0.79, 45.66], [1.84, 1.92, 45.18], [3.83, 9.42, 43.14], [1.84, 2.16, 42.55], [3.83, 10.5, 42.55], [3.82, 0.46, 41.97], [1.84, 2.44, 40.0], [3.82, 0.74, 39.41], [1.84, 9.08, 39.42], [1.84, 10.16, 38.83], [3.85, 1.0, 36.8], [1.87, 10.42, 36.3], [3.82, 2.1, 36.24], [3.79, 3.19, 35.69], [1.92, 10.59, 33.73], [3.76, 3.37, 33.1], [1.85, 0.58, 33.24], [1.78, 1.71, 32.74]], "relaxed_positions_A": [[1.09, 4.65, 7.73], [2.47, 6.88, 8.06], [3.11, 5.2, 6.91], [3.04, 4.66, 9.19], [1.76, 8.56, 9.2], [0.51, 6.67, 9.73], [3.61, 1.92, 9.86], [1.67, 2.6, 9.1], [3.75, 9.27, 10.02], [1.05, 4.15, 10.55], [3.87, 0.06, 11.23], [1.54, 1.72, 11.4], [2.3, 7.59, 11.21], [3.49, 5.53, 11.43], [1.88, 10.22, 11.97], [0.03, 3.75, 12.83], [1.97, 8.34, 13.3], [0.65, 6.48, 13.3], [3.32, 0.92, 13.31], [1.99, 2.78, 13.32], [0.01, 9.26, 13.96], [1.99, 4.64, 14.64], [0.01, 0.0, 15.28], [1.33, 1.86, 15.29], [2.64, 7.42, 15.3], [3.96, 5.56, 15.3], [1.98, 10.19, 15.94], [3.96, 3.7, 16.62], [1.97, 8.34, 17.27], [0.65, 6.48, 17.27], [3.32, 0.92, 17.28], [1.99, 2.78, 17.29], [0.01, 9.26, 17.93], [1.99, 4.64, 18.61], [0.01, 0.0, 19.25], [1.33, 1.86, 19.25], [2.64, 7.42, 19.27], [3.96, 5.56, 19.27], [1.98, 10.19, 19.91], [3.96, 3.7, 20.59], [1.97, 8.34, 21.23], [0.65, 6.48, 21.24], [3.32, 0.92, 21.25], [1.99, 2.78, 21.25], [0.01, 9.26, 21.9], [1.99, 4.64, 22.58], [0.01, 0.0, 23.22], [1.33, 1.86, 23.22], [2.64, 7.42, 23.23], [3.96, 5.56, 23.24], [1.98, 10.19, 23.88], [3.96, 3.7, 24.56], [1.97, 8.34, 25.2], [0.65, 6.48, 25.21], [3.32, 0.92, 25.22], [1.99, 2.78, 25.22], [3.97, 9.17, 26.13], [1.67, 4.61, 26.59], [0.27, 0.37, 27.14], [1.77, 2.22, 27.46], [2.06, 8.06, 27.46], [3.66, 5.53, 27.08], [2.24, 10.56, 27.5], [0.17, 3.87, 28.58], [1.95, 7.64, 29.63], [3.97, 6.96, 28.77], [3.42, 1.27, 29.17], [2.13, 3.17, 29.5], [0.2, 9.46, 28.64], [0.15, 10.76, 30.67], [1.45, 1.5, 30.8], [2.16, 9.87, 30.11], [3.82, 6.66, 49.06], [1.84, 5.11, 48.69], [3.82, 7.83, 48.73], [3.82, 9.01, 48.37], [1.84, 5.19, 46.12], [3.83, 3.53, 45.7], [1.84, 6.32, 45.64], [1.84, 7.44, 45.15], [3.83, 3.83, 43.11], [1.84, 7.69, 42.53], [3.83, 4.91, 42.53], [3.83, 5.99, 41.95], [1.85, 7.97, 39.97], [3.83, 6.27, 39.39], [1.84, 3.49, 39.39], [1.84, 4.57, 38.81], [3.8, 6.51, 36.76], [1.81, 4.86, 36.2], [3.83, 7.65, 36.3], [3.87, 8.79, 35.84], [1.78, 4.92, 33.54], [3.9, 8.89, 33.23], [1.85, 6.14, 33.31], [1.92, 7.34, 33.11], [3.82, 1.1, 49.06], [1.84, 10.67, 48.69], [3.82, 2.27, 48.73], [3.82, 3.45, 48.37], [1.84, 10.75, 46.12], [3.83, 9.09, 45.7], [1.84, 0.76, 45.64], [1.84, 1.89, 45.15], [3.83, 9.38, 43.11], [1.84, 2.13, 42.53], [3.83, 10.46, 42.53], [3.83, 0.43, 41.95], [1.85, 2.41, 39.97], [3.83, 0.71, 39.39], [1.84, 9.05, 39.39], [1.84, 10.13, 38.81], [3.86, 0.99, 36.79], [1.87, 10.42, 36.29], [3.82, 2.09, 36.24], [3.79, 3.19, 35.69], [1.92, 10.57, 33.73], [3.76, 3.36, 33.11], [1.86, 0.58, 33.26], [1.79, 1.71, 32.77]], "largest_force_eV_per_A": 0.064}, "notes_on_the_results": {"warnings": ["Cu₂S's bare levels, and so the dipole, are those of its partly filled plane, and may be far from a real surface's. So may the line-up, where the crystals hardly bond.", "In the slab of SrCN₂, the elements' potentials have shifted from the bulk's by amounts that differ by 0.27 eV, and their mean places its edges.", "The joined cell has rearranged, moving an atom of Cu in Cu₂S by 1.7 Å, and another search could end elsewhere.", "Alone, the slab of Cu₂S has rearranged, moving an atom of Cu by 1.6 Å, much as in the joined cell. Its bare levels are that slab's, and the work is measured against it."]}, "run_times": ["structure search with the learned potential PET-MAD and D3 (120 atoms): 451 s on 16 vCPUs (AMD EPYC).", "r²SCAN+rVV10 potentials and edges of a bulk crystal in our DFT code, 2 runs (4 to 12 atoms): 8 to 11 s each on 16 vCPUs (AMD EPYC, Intel Xeon).", "HSE06 band edges of a bulk crystal in our DFT code, 2 runs (4 to 12 atoms): 6 to 13 s each on 16 vCPUs (AMD EPYC).", "r²SCAN+rVV10 relaxation of a slab in our DFT code, 3 runs (48 to 120 atoms): 37 to 992 s each on 16 vCPUs (AMD EPYC, Intel Xeon).", "r²SCAN+rVV10 single point of a slab in our DFT code, 3 runs (48 to 120 atoms): 47 to 500 s each on 16 vCPUs (Intel Xeon)."]}